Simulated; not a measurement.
{"series": "Adsorption of CoCp2 on the bare nonpolar faces of hexagonal semiconductors", "what_changes": "the compound", "about": "These values are gathered from the members' own records, and the series may have further members that aren't given here. A pair of members is compared in the methods that have both. The methods disagree on it if two put it in opposite orders, each by more than any stated margin, and it's otherwise too close to tell if one is within that margin. Signs are counted likewise. A percentage is null where the mean size is within the margin. Agreement between methods doesn't show that they're right.", "quantities": [{"quantity": "adsorption energy, in eV", "methods_and_checks": ["Plane-wave PAW DFT, with one adsorbate in a periodic slab's cell. A learned potential proposed the poses, r²SCAN+rVV10 relaxed the best, and the other functionals took its lowest structure, which they relaxed again on metals and left as it was elsewhere, so another form may be lower in them. Each value is for the lowest structure found in which the adsorbate stays whole, counted from the clean slab and the free adsorbate, and is negative for binding. A member that reacted in every start, or in effect in its lowest structure, is missing. Reactions weren't searched for and no barrier was calculated, so a member with no remark on a lower product may be only metastable too. Members can also differ in their cell, as each one's coverage shows, and unlike surfaces in their slab's thickness and in how fully they're ended."], "members": [{"member": "bare AlN(10-10)", "note": "1.1 per nm²; Co bonded to the surface's N at 1.98 Å, with 4 Co–C bonds much stretched; the search also met a lower product of a reaction, at -3.66 eV in r²SCAN+rVV10; its class is unchecked against measurements; its own record has a doubt", "r²SCAN+rVV10": -1.97, "rev-vdW-DF2": -1.76, "RPBE-D3": -1.85, "HSE06-D3": -2.4, "ωB97M-V": -2.06}, {"member": "bare GaN(10-10)", "note": "1.0 per nm²; Co bonded to the surface's Ga at 2.38 Å, with 4 Co–C bonds much stretched; its class is unchecked against measurements; its own record has a doubt", "r²SCAN+rVV10": -1.55, "rev-vdW-DF2": -1.3, "RPBE-D3": -1.39, "HSE06-D3": -1.78, "ωB97M-V": -1.52}, {"member": "bare wurtzite ZnO(10-10)", "note": "0.7 per nm²; C bonded to the surface's Zn at 2.36 Å; its class is unchecked against measurements; its own record has a doubt", "r²SCAN+rVV10": -1.3, "rev-vdW-DF2": -1.1, "RPBE-D3": -1.12, "HSE06-D3": -1.2}], "agreement": {"margin": 0.05, "all methods": {"on_each_member's_sign": {"agree": 3, "disagree": 0}, "on_each_pair's_order": {"agree": 3, "disagree": 0}}, "rev-vdW-DF2 against r²SCAN+rVV10": {"on_each_member's_sign": {"agree": 3, "disagree": 0}, "on_each_pair's_order": {"agree": 3, "disagree": 0}, "mean_difference": 0.22, "mean_absolute_difference_as_percent_of_the_mean_size": 13.7, "mean_absolute_difference_in_changes_between_members_as_percent_of_their_mean_size": 7.5}, "RPBE-D3 against r²SCAN+rVV10": {"on_each_member's_sign": {"agree": 3, "disagree": 0}, "on_each_pair's_order": {"agree": 3, "disagree": 0}, "mean_difference": 0.153, "mean_absolute_difference_as_percent_of_the_mean_size": 9.5, "mean_absolute_difference_in_changes_between_members_as_percent_of_their_mean_size": 9.0}, "HSE06-D3 against r²SCAN+rVV10": {"on_each_member's_sign": {"agree": 3, "disagree": 0}, "on_each_pair's_order": {"agree": 3, "disagree": 0}, "mean_difference": -0.187, "mean_absolute_difference_as_percent_of_the_mean_size": 15.8, "mean_absolute_difference_in_changes_between_members_as_percent_of_their_mean_size": 79.1}, "ωB97M-V against r²SCAN+rVV10": {"on_each_member's_sign": {"agree": 2, "disagree": 0}, "on_each_pair's_order": {"agree": 1, "disagree": 0}, "mean_difference": -0.03, "mean_absolute_difference_as_percent_of_the_mean_size": 3.4, "mean_absolute_difference_in_changes_between_members_as_percent_of_their_mean_size": 28.6}}}]}